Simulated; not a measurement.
{"property": "how strain changes a point defect's energies", "host": "bixbyite Y2O3", "formula": "Y2O3", "defect": "Ca on a site of Y paired with an interstitial H", "symbol": "Ca_Y–H_i", "method": "Plane-wave PAW DFT, in a supercell of 160 sites with one k-point away from Γ, Gaussian smearing of 0.01 eV and no symmetry, at 0 K and without vibrations, dispersion or spin–orbit coupling. Each charge starts from its own lowest site, structure and spin, which a search of many sites, rebonded shapes and random moves had found in r²SCAN and HSE06, without strain and with an older build. HSE06 relaxed the atoms to 0.005 eV/Å without strain, and to 0.01 at each strain of the series. DD-r²SCAN, r²SCAN and HSEsol each moved the atoms again, without strain. Each method has its own lattice and elastic constants, and its cutoff's middle is 510 eV in HSE06, 570 eV in DD-r²SCAN, 570 eV in r²SCAN and 570 eV in HSEsol. DD-r²SCAN is a dielectric-dependent global hybrid on r²SCAN, whose 26.7% of exact exchange is the inverse of r²SCAN's optical permittivity. Each relaxed cell was searched for lower electronic states, with an open shell's net spin held. A strained one starts from the unstrained structure and magnetic order, so another form may come lower under strain. Dipoles come from the stress less the perfect supercell's, averaged over the defect's own symmetry. Charged formation energies have Kumagai and Oba's correction, with r²SCAN's static permittivity and its slope in the strain. Their dipoles take the band edge's own slope, in place of the program's estimated offset.", "known_error": "Against measurements, and as a share of their mean size, HSE06 missed the volumes of 12 dopants in Si, Ge, GaAs and diamond by 20% on average, the pressure shifts of 16 levels in Si, Ge, GaAs and InP by 19%, and the traceless dipoles of 6 defects in Si and diamond by 26%, with every clear sign right. Most of those levels' shifts are largely the band's own. No other host was checked, and so no oxide or nitride.", "definitions": "Strain and stress are positive in tension. The conventional cell's a lies along x and its b in the plane of x and y, and tensors are listed as xx, yy, zz, yz, xz and xy. The elastic dipole is minus the formation energy's slope in the strain, with the atoms' chemical potentials fixed. The relaxation volume is that energy's slope in the pressure, where 1 Å³ is 6.24 meV/GPa. It's the crystal's change of volume at a fixed number of sites. An atom's listed neighbours are only its nearest, and may leave out bonds that are over about a tenth longer. A charged defect's values depend on where its electrons go, and have the Fermi level tied to the valence band's top unless they name the conduction band. Where a strain splits either edge, dipoles and slopes take its mean, while the series takes the highest valence state and the lowest conduction one. Under biaxial strain the crystal is a film on the named plane with a free face, and under uniaxial stress a bar along the named direction with free sides, both by linear elasticity. Slopes are for the printed orientation under each equivalent plane or direction. The series takes at each sign the one that lowers the energy most, as if the defect could turn. Each charge is oriented and turned by itself, so the difference of two charges' printed slopes needn't be a level's. The values hold only for the printed form and its copies under the host's symmetry. Any form on an unlike site or along an unlike bond wasn't strained, though it can lie close in energy and have slopes of the other sign.", "notes": ["By the search it can also take the charge -2, at which it wasn't strained.", "All the methods share a supercell and k-point that needn't have the host's symmetry. Where an unpaired electron has nearly equal orbitals to choose from, that can pick one or turn the dipole.", "r²SCAN has no value for the charge +1, since its spin was shared out differently."], "host_crystal": {"space_group": "Ia-3", "a_b_c_Å": {"HSE06": [10.587, 10.587, 10.587], "DD-r²SCAN": [10.566, 10.566, 10.566], "r²SCAN": [10.609, 10.609, 10.609], "HSEsol": [10.511, 10.511, 10.511]}, "volume_per_atom_Å3": {"HSE06": 14.83, "DD-r²SCAN": 14.75, "r²SCAN": 14.93, "HSEsol": 14.52}, "bulk_modulus_GPa": {"HSE06": 149, "DD-r²SCAN": 156, "r²SCAN": 149, "HSEsol": 157}, "elastic_constants_in_HSE06_GPa": {"C11": 226, "C12": 110, "C44": 76}, "band_gap_eV": {"HSE06": 5.69, "DD-r²SCAN": 6.87, "r²SCAN": 4.67, "HSEsol": 5.64}, "gap_under_pressure_meV_per_GPa": {"HSE06": 28.9, "DD-r²SCAN": 29.2, "r²SCAN": 27.2, "HSEsol": 27.0}, "dipole_to_add_per_unit_charge_for_the_conduction_band_in_HSE06_eV": [4.3, 4.3, 4.3, 0.0, 0.0, 0.0]}, "states": [{"charge": 1, "net_spin_μB": 1, "structure_in_HSE06": {"point_group_within_0.04_Å": "1", "in_words": "One H lies between the sites, with 1 O at 0.98 Å. One Ca has 4 O at 2.21 to 2.33 Å and 1 O at 2.64 Å, and lies on a site of Y, which in the perfect crystal has 6 neighbours at a mean 2.28 Å. The host's other largest moves are O by 0.33 Å. The largest moments, in μB, are 0.74 on O.", "nearest_atoms_Å": ["H 1.07 0.88 1.18", "Ca -1.07 -0.87 -1.18", "O 0.46 0.52 0.50", "O -2.57 0.33 -0.11", "O -2.54 -2.11 -2.32", "O -0.11 -2.53 0.15", "O -0.12 0.70 -2.60", "O 0.39 -2.25 -2.89"]}, "Bader_charges_and_volumes_in_HSE06": "H +0.58 e and 1.8 Å³; Ca +1.59 e and 12.4 Å³; the perfect host's O -1.49 e and 16.2 Å³; the perfect host's Y +2.23 e and 12.8 Å³", "elastic_dipole_eV": {"HSE06": [3.9, 9.3, 4.2, -1.0, 0.0, -0.5], "DD-r²SCAN": [4.3, 9.1, 4.5, -1.3, -0.2, -0.4], "HSEsol": [3.3, 9.2, 3.7, -0.9, 0.1, -0.5]}, "relaxation_volume_Å3": {"HSE06": 6.2, "DD-r²SCAN": 6.1, "HSEsol": 5.5}, "relaxation_volume_with_the_Fermi_level_at_the_conduction_band_Å3": {"HSE06": 10.9, "DD-r²SCAN": 10.8, "HSEsol": 9.8}, "slopes_of_the_formation_energy": {"meV_per_%_of_biaxial_strain": {"(0 0 1)": {"HSE06": -91, "DD-r²SCAN": -89, "HSEsol": -88}, "(0 1 0)": {"HSE06": 10, "DD-r²SCAN": 3, "HSEsol": 23}, "(1 0 0)": {"HSE06": -97, "DD-r²SCAN": -93, "HSEsol": -95}}, "meV_per_%_of_strain_under_uniaxial_stress": {"[1 1 0]": {"HSE06": -31, "DD-r²SCAN": -31, "HSEsol": -30}, "[1 -1 0]": {"HSE06": -42, "DD-r²SCAN": -41, "HSEsol": -41}, "[1 0 -1], [1 0 1]": {"HSE06": 4, "DD-r²SCAN": 1, "HSEsol": 9}, "[0 1 -1]": {"HSE06": -51, "DD-r²SCAN": -53, "HSEsol": -49}, "[0 1 1]": {"HSE06": -27, "DD-r²SCAN": -22, "HSEsol": -28}}}}, {"charge": 0, "net_spin_μB": 0, "structure_in_HSE06": {"point_group_within_0.1_Å": "1", "in_words": "One Ca has 6 O at 2.27 to 2.46 Å and 1 H at 2.58 Å, and lies on a site of Y, which in the perfect crystal has 6 neighbours at a mean 2.28 Å. One H lies between the sites, with 1 O at 0.98 Å.", "nearest_atoms_Å": ["Ca 0.14 0.47 -1.20", "H -0.14 -0.47 1.19", "O -0.80 -0.90 0.61", "O 1.26 1.81 -2.65", "O -1.41 -0.73 -2.47", "O 1.54 -1.15 -2.19", "O 1.65 1.47 0.31", "O -1.30 1.93 0.02"]}, "Bader_charges_and_volumes_in_HSE06": "Ca +1.59 e and 11.9 Å³; H +0.57 e and 2.0 Å³", "elastic_dipole_eV": {"HSE06": [3.0, 5.6, 3.7, -1.0, -0.4, -1.3], "DD-r²SCAN": [2.9, 5.3, 3.6, -1.2, -0.3, -1.5], "r²SCAN": [2.7, 5.1, 3.4, -1.1, -0.4, -1.4], "HSEsol": [2.7, 5.4, 3.4, -1.1, -0.4, -1.4]}, "relaxation_volume_Å3": {"HSE06": 4.4, "DD-r²SCAN": 4.0, "r²SCAN": 4.0, "HSEsol": 3.9}, "slopes_of_the_formation_energy": {"meV_per_%_of_biaxial_strain": {"(0 0 1)": {"HSE06": -49, "DD-r²SCAN": -46, "r²SCAN": -44, "HSEsol": -47}, "(0 1 0)": {"HSE06": -12, "DD-r²SCAN": -12, "r²SCAN": -9, "HSEsol": -6}, "(1 0 0)": {"HSE06": -64, "DD-r²SCAN": -60, "r²SCAN": -58, "HSEsol": -61}}, "meV_per_%_of_strain_under_uniaxial_stress": {"[1 1 0]": {"HSE06": -4, "DD-r²SCAN": -1, "r²SCAN": -1, "HSEsol": -2}, "[1 -1 0]": {"HSE06": -36, "DD-r²SCAN": -36, "r²SCAN": -34, "HSEsol": -36}, "[1 0 -1]": {"HSE06": -10, "DD-r²SCAN": -8, "r²SCAN": -8, "HSEsol": -7}, "[1 0 1]": {"HSE06": 0, "DD-r²SCAN": -1, "r²SCAN": 0, "HSEsol": 2}, "[0 1 -1]": {"HSE06": -38, "DD-r²SCAN": -39, "r²SCAN": -37, "HSEsol": -38}, "[0 1 1]": {"HSE06": -14, "DD-r²SCAN": -10, "r²SCAN": -10, "HSEsol": -11}}}}], "levels": [{"transition": "(+1/0)", "notes": ["These charges' lowest forms are different centres, on unlike sites. So this level and its shifts hold only if the defect can move from one to the other."], "above_the_valence_band_eV": {"HSE06": 0.38, "DD-r²SCAN": 1.09, "HSEsol": 0.32}, "growth_of_its_distance_from_the_valence_band_meV_per_GPa": {"HSE06": -11, "DD-r²SCAN": -13, "HSEsol": -10}, "growth_of_its_distance_from_the_conduction_band_meV_per_GPa": {"HSE06": 40, "DD-r²SCAN": 42, "HSEsol": 37}}], "agreement_of_the_methods": "Each of the defect's volumes and slopes has 3 to 4 methods. Of the 20 that aren't close to zero, they agree on every sign, and their range is a median 11% of the largest size. They agree on the order of the charges' volumes.", "series_in_HSE06": {"hydrostatic_pressure": {"volume_change_%": [-1.5, 0.0, 1.5], "pressure_GPa": [2.31, 0.0, -2.16], "band_gap_eV": [5.75, 5.685, 5.621], "charge_+1": {"change_in_formation_energy_meV": [84, 0, -88], "the_same_at_the_conduction_band_meV": [148, 0, -153], "mean_distance_from_H_to_its_1_nearest_O_Å": [0.983, 0.982, 0.982], "mean_distance_from_Ca_to_its_4_nearest_O_Å": [2.258, 2.273, 2.289]}, "charge_0": {"change_in_formation_energy_meV": [60, 0, -63], "mean_distance_from_Ca_to_its_6_nearest_O_Å": [2.345, 2.361, 2.377], "mean_distance_from_H_to_its_1_nearest_O_Å": [0.976, 0.976, 0.976]}, "(+1/0)_between_different_centres_above_the_valence_band_eV": [0.358, 0.382, 0.407]}, "biaxial_strain_on_(0 0 1)_unless_another_is_named": {"strain_%": [-2.0, -1.0, 0.0, 1.0, 2.0], "stress_GPa": [-4.82, -2.34, 0.0, 2.22, 4.31], "volume_change_per_unit_strain": 1.02, "band_gap_eV": [5.732, 5.714, 5.685, 5.617, 5.537], "rise_of_the_valence_top_beyond_its_mean_slope_meV": [33, 13, 0, 23, 56], "charge_+1": {"plane": ["(0 1 0)", "(0 1 0)", null, "(1 0 0)", "(1 0 0)"], "change_in_formation_energy_meV": [-57, -16, 0, -80, -156], "the_same_at_the_conduction_band_meV": [-11, 13, 0, -148, -304], "mean_distance_from_H_to_its_1_nearest_O_Å": [0.991, 0.986, 0.982, 0.984, 0.984], "mean_distance_from_Ca_to_its_4_nearest_O_Å": [2.254, 2.264, 2.273, 2.285, 2.296]}, "charge_0": {"plane": ["(0 1 0)", "(0 1 0)", null, "(1 0 0)", "(1 0 0)"], "change_in_formation_energy_meV": [2, 7, 0, -67, -140], "mean_distance_from_Ca_to_its_6_nearest_O_Å": [2.34, 2.35, 2.361, 2.372, 2.385], "mean_distance_from_H_to_its_1_nearest_O_Å": [0.982, 0.979, 0.976, 0.977, 0.978]}, "(+1/0)_between_different_centres_above_the_valence_band_eV": [0.442, 0.404, 0.382, 0.394, 0.397]}, "uniaxial_stress_along_[1 1 0]_unless_another_is_named": {"strain_%": [-1.0, 0.0, 1.0], "stress_GPa": [-1.86, 0.0, 1.8], "volume_change_per_unit_strain": 0.41, "band_gap_eV": [5.696, 5.685, 5.658], "rise_of_the_valence_top_beyond_its_mean_slope_meV": [5, 0, 8], "charge_+1": {"direction": ["[1 0 -1]", null, "[0 1 -1]"], "change_in_formation_energy_meV": [-8, 0, -45], "the_same_at_the_conduction_band_meV": [2, 0, -72], "mean_distance_from_H_to_its_1_nearest_O_Å": [0.983, 0.982, 0.982], "mean_distance_from_Ca_to_its_4_nearest_O_Å": [2.269, 2.273, 2.282]}, "charge_0": {"direction": ["[1 0 1]", null, "[0 1 -1]"], "change_in_formation_energy_meV": [-1, 0, -39], "mean_distance_from_Ca_to_its_6_nearest_O_Å": [2.356, 2.361, 2.365], "mean_distance_from_H_to_its_1_nearest_O_Å": [0.978, 0.976, 0.976]}, "(+1/0)_between_different_centres_above_the_valence_band_eV": [0.389, 0.382, 0.388]}}, "run_times": ["HSE06 relaxation and search for lower states of the perfect supercell, in the DFT code (160 atoms): 39 s on one H200.", "HSE06 relaxation and search for lower states, in the DFT code, 2 runs (161 atoms): 41 to 54 s each on one H100.", "HSE06 relaxations and searches for lower states under strain of the perfect supercell, in the DFT code, 3 runs (160 atoms): 66 to 134 s each on one H200.", "HSE06 relaxations and searches for lower states under strain of the perfect supercell, in the DFT code, 3 runs (160 atoms): 72 to 123 s each on one H100.", "HSE06 relaxations and searches for lower states under strain, in the DFT code, 2 runs (161 atoms): 330 s each on one H100.", "DD-r²SCAN relaxation and search for lower states of the perfect supercell, in the DFT code (160 atoms): 51 s on one H200.", "DD-r²SCAN relaxation and search for lower states, in the DFT code, 2 runs (161 atoms): 65 to 72 s each on one H100.", "r²SCAN relaxation and search for lower states of the perfect supercell, in the DFT code (160 atoms): 117 s on 16 vCPUs (AMD EPYC).", "r²SCAN relaxation and search for lower states, in the DFT code, 2 runs (161 atoms): 305 to 460 s each on 16 vCPUs (AMD EPYC 9755).", "HSEsol relaxation and search for lower states of the perfect supercell, in the DFT code (160 atoms): 76 s on one H100.", "HSEsol relaxation and search for lower states, in the DFT code, 2 runs (161 atoms): 61 to 62 s each on one H100."]}